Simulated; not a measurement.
{"series": "Grain boundaries in Ge (diamond): the misorientation of the (111) twin, on other planes through [1-10]", "what_changes": "the plane's inclination to (111)", "about": "These values are gathered from the members' own records, and the series may have further members that aren't given here. A pair of members is compared in the methods that have both. The methods disagree on it if two put it in opposite orders, each by more than any stated margin, and it's otherwise too close to tell if one is within that margin. Signs are counted likewise. A percentage is null where the mean size is within the margin. Agreement between methods doesn't show that they're right.", "quantities": [{"quantity": "the boundary's energy, in J/m²", "methods_and_checks": [{"for": ["0°, Σ3 (111)[1-10] symmetric tilt boundary", "70.5°, Σ3 (11-1)/(-1-15)[1-10] asymmetric tilt boundary"], "about": "DFT at 0 K in the DFT code, on the lowest form that a search with potentials found, but for any that was set aside. r²SCAN relaxed it, and HSE06 and PBEsol are single points, scaled to their own bulk volumes. The parted faces keep the boundary's repeat, or a small multiple of it, with no larger reconstruction, and may keep part of the boundary. A larger repeat or a further search may find a weaker cut. Our energies of semiconductors' boundaries have no lab check, as we found no usable measurement in Si or Ge."}, {"for": ["29.5°, Σ3 (771)/(113)[1-10] asymmetric tilt boundary", "35.3°, Σ3 (110)/(114)[1-10] asymmetric tilt boundary", "43.3°, Σ3 (55-1)/(117)[1-10] asymmetric tilt boundary", "54.7°, Σ3 (22-1)/(001)[1-10] asymmetric tilt boundary", "80.0°, Σ3 (55-7)/(-1-13)[1-10] asymmetric tilt boundary", "90.0°, Σ3 (112)[1-10] symmetric tilt boundary"], "about": "DFT at 0 K in the DFT code, on the lowest form that a search with potentials found, but for any that was set aside. r²SCAN relaxed it, and HSE06 and PBEsol are single points, scaled to their own bulk volumes. The parted faces keep the boundary's repeat, with no larger reconstruction, and may keep part of the boundary. A larger repeat or a further search may find a weaker cut. Our energies of semiconductors' boundaries have no lab check, as we found no usable measurement in Si or Ge."}], "members": [{"member": "0°, Σ3 (111)[1-10] symmetric tilt boundary", "note": "On average its cut runs about 3 Å to one side of the boundary's plane, so one face may keep most or all of the boundary.", "r²SCAN": 0.034, "HSE06": 0.036, "PBEsol": 0.029}, {"member": "29.5°, Σ3 (771)/(113)[1-10] asymmetric tilt boundary", "note": "Few or none of the search's random starts led straight to this form, so a lower one may well exist.", "r²SCAN": 0.348, "HSE06": 0.352, "PBEsol": 0.281}, {"member": "35.3°, Σ3 (110)/(114)[1-10] asymmetric tilt boundary", "note": "The grains are distorted even in their middles (an atom's neighbours lie up to 0.15 Å from their places), so the two boundaries interact. ", "r²SCAN": 0.405, "HSE06": 0.41, "PBEsol": 0.328}, {"member": "43.3°, Σ3 (55-1)/(117)[1-10] asymmetric tilt boundary", "note": "The grains are distorted even in their middles (an atom's neighbours lie up to 0.17 Å from their places), so the two boundaries interact. ", "r²SCAN": 0.462, "HSE06": 0.454, "PBEsol": 0.369}, {"member": "54.7°, Σ3 (22-1)/(001)[1-10] asymmetric tilt boundary", "r²SCAN": 0.549, "HSE06": 0.556, "PBEsol": 0.442}, {"member": "70.5°, Σ3 (11-1)/(-1-15)[1-10] asymmetric tilt boundary", "note": "The grains are distorted even in their middles (an atom's neighbours lie up to 0.13 Å from their places), so the two boundaries interact. ", "r²SCAN": 0.624, "HSE06": 0.616, "PBEsol": 0.523}, {"member": "80.0°, Σ3 (55-7)/(-1-13)[1-10] asymmetric tilt boundary", "note": "Few or none of the search's random starts led straight to this form, so a lower one may well exist. The grains are distorted even in their middles (an atom's neighbours lie up to 0.13 Å from their places), so the two boundaries interact. ", "r²SCAN": 0.516, "HSE06": 0.492, "PBEsol": 0.422}, {"member": "90.0°, Σ3 (112)[1-10] symmetric tilt boundary", "r²SCAN": 0.376, "HSE06": 0.33, "PBEsol": 0.314}], "agreement": {"margin": 0.02, "all methods": {"on_each_member's_sign": {"agree": 8, "disagree": 0}, "on_each_pair's_order": {"agree": 25, "disagree": 1, "too_close_to_tell": 2}}, "HSE06 against r²SCAN": {"on_each_member's_sign": {"agree": 8, "disagree": 0}, "on_each_pair's_order": {"agree": 27, "disagree": 1}, "mean_difference": -0.0085, "mean_absolute_difference_as_percent_of_the_mean_size": 3.1, "mean_absolute_difference_in_changes_between_members_as_percent_of_their_mean_size": 10.0}, "PBEsol against r²SCAN": {"on_each_member's_sign": {"agree": 8, "disagree": 0}, "on_each_pair's_order": {"agree": 26, "disagree": 0, "too_close_to_tell": 2}, "mean_difference": -0.0757, "mean_absolute_difference_as_percent_of_the_mean_size": 18.3, "mean_absolute_difference_in_changes_between_members_as_percent_of_their_mean_size": 17.9}}}, {"quantity": "the work of separation, in J/m²", "methods_and_checks": [{"for": ["0°, Σ3 (111)[1-10] symmetric tilt boundary", "70.5°, Σ3 (11-1)/(-1-15)[1-10] asymmetric tilt boundary"], "about": "DFT at 0 K in the DFT code, on the lowest form that a search with potentials found, but for any that was set aside. r²SCAN relaxed it, and HSE06 and PBEsol are single points, scaled to their own bulk volumes. The parted faces keep the boundary's repeat, or a small multiple of it, with no larger reconstruction, and may keep part of the boundary. A larger repeat or a further search may find a weaker cut. Our energies of semiconductors' boundaries have no lab check, as we found no usable measurement in Si or Ge."}, {"for": ["29.5°, Σ3 (771)/(113)[1-10] asymmetric tilt boundary", "35.3°, Σ3 (110)/(114)[1-10] asymmetric tilt boundary", "43.3°, Σ3 (55-1)/(117)[1-10] asymmetric tilt boundary", "54.7°, Σ3 (22-1)/(001)[1-10] asymmetric tilt boundary", "80.0°, Σ3 (55-7)/(-1-13)[1-10] asymmetric tilt boundary", "90.0°, Σ3 (112)[1-10] symmetric tilt boundary"], "about": "DFT at 0 K in the DFT code, on the lowest form that a search with potentials found, but for any that was set aside. r²SCAN relaxed it, and HSE06 and PBEsol are single points, scaled to their own bulk volumes. The parted faces keep the boundary's repeat, with no larger reconstruction, and may keep part of the boundary. A larger repeat or a further search may find a weaker cut. Our energies of semiconductors' boundaries have no lab check, as we found no usable measurement in Si or Ge."}], "members": [{"member": "0°, Σ3 (111)[1-10] symmetric tilt boundary", "note": "On average its cut runs about 3 Å to one side of the boundary's plane, so one face may keep most or all of the boundary.", "r²SCAN": 2.27, "HSE06": 2.16, "PBEsol": 2.06}, {"member": "29.5°, Σ3 (771)/(113)[1-10] asymmetric tilt boundary", "note": "Few or none of the search's random starts led straight to this form, so a lower one may well exist.", "r²SCAN": 2.12, "HSE06": 2.05, "PBEsol": 1.91}, {"member": "35.3°, Σ3 (110)/(114)[1-10] asymmetric tilt boundary", "note": "The grains are distorted even in their middles (an atom's neighbours lie up to 0.15 Å from their places), so the two boundaries interact. ", "r²SCAN": 1.92, "HSE06": 1.86, "PBEsol": 1.74}, {"member": "43.3°, Σ3 (55-1)/(117)[1-10] asymmetric tilt boundary", "note": "The grains are distorted even in their middles (an atom's neighbours lie up to 0.17 Å from their places), so the two boundaries interact. ", "r²SCAN": 1.81, "HSE06": 1.75, "PBEsol": 1.68}, {"member": "54.7°, Σ3 (22-1)/(001)[1-10] asymmetric tilt boundary", "r²SCAN": 1.8, "HSE06": 1.76, "PBEsol": 1.64}, {"member": "70.5°, Σ3 (11-1)/(-1-15)[1-10] asymmetric tilt boundary", "note": "The grains are distorted even in their middles (an atom's neighbours lie up to 0.13 Å from their places), so the two boundaries interact. ", "r²SCAN": 1.72, "HSE06": 1.68, "PBEsol": 1.57}, {"member": "80.0°, Σ3 (55-7)/(-1-13)[1-10] asymmetric tilt boundary", "note": "Few or none of the search's random starts led straight to this form, so a lower one may well exist. The grains are distorted even in their middles (an atom's neighbours lie up to 0.13 Å from their places), so the two boundaries interact. ", "r²SCAN": 1.91, "HSE06": 1.86, "PBEsol": 1.77}, {"member": "90.0°, Σ3 (112)[1-10] symmetric tilt boundary", "r²SCAN": 2.02, "HSE06": 1.98, "PBEsol": 1.82}], "agreement": {"margin": 0.04, "all methods": {"on_each_member's_sign": {"agree": 8, "disagree": 0}, "on_each_pair's_order": {"agree": 26, "disagree": 0, "too_close_to_tell": 2}}, "HSE06 against r²SCAN": {"on_each_member's_sign": {"agree": 8, "disagree": 0}, "on_each_pair's_order": {"agree": 26, "disagree": 0, "too_close_to_tell": 2}, "mean_difference": -0.0587, "mean_absolute_difference_as_percent_of_the_mean_size": 3.0, "mean_absolute_difference_in_changes_between_members_as_percent_of_their_mean_size": 11.7}, "PBEsol against r²SCAN": {"on_each_member's_sign": {"agree": 8, "disagree": 0}, "on_each_pair's_order": {"agree": 26, "disagree": 0, "too_close_to_tell": 2}, "mean_difference": -0.173, "mean_absolute_difference_as_percent_of_the_mean_size": 8.9, "mean_absolute_difference_in_changes_between_members_as_percent_of_their_mean_size": 17.7}}}, {"quantity": "the excess volume, in Å³/Å²", "methods_and_checks": [{"for": ["0°, Σ3 (111)[1-10] symmetric tilt boundary", "70.5°, Σ3 (11-1)/(-1-15)[1-10] asymmetric tilt boundary"], "about": "DFT at 0 K in the DFT code, on the lowest form that a search with potentials found, but for any that was set aside. r²SCAN relaxed it, and HSE06 and PBEsol are single points, scaled to their own bulk volumes. The parted faces keep the boundary's repeat, or a small multiple of it, with no larger reconstruction, and may keep part of the boundary. A larger repeat or a further search may find a weaker cut. Our energies of semiconductors' boundaries have no lab check, as we found no usable measurement in Si or Ge."}, {"for": ["29.5°, Σ3 (771)/(113)[1-10] asymmetric tilt boundary", "35.3°, Σ3 (110)/(114)[1-10] asymmetric tilt boundary", "43.3°, Σ3 (55-1)/(117)[1-10] asymmetric tilt boundary", "54.7°, Σ3 (22-1)/(001)[1-10] asymmetric tilt boundary", "80.0°, Σ3 (55-7)/(-1-13)[1-10] asymmetric tilt boundary", "90.0°, Σ3 (112)[1-10] symmetric tilt boundary"], "about": "DFT at 0 K in the DFT code, on the lowest form that a search with potentials found, but for any that was set aside. r²SCAN relaxed it, and HSE06 and PBEsol are single points, scaled to their own bulk volumes. The parted faces keep the boundary's repeat, with no larger reconstruction, and may keep part of the boundary. A larger repeat or a further search may find a weaker cut. Our energies of semiconductors' boundaries have no lab check, as we found no usable measurement in Si or Ge."}], "members": [{"member": "0°, Σ3 (111)[1-10] symmetric tilt boundary", "note": "On average its cut runs about 3 Å to one side of the boundary's plane, so one face may keep most or all of the boundary.", "r²SCAN": 0.01}, {"member": "29.5°, Σ3 (771)/(113)[1-10] asymmetric tilt boundary", "note": "Few or none of the search's random starts led straight to this form, so a lower one may well exist.", "r²SCAN": 0.05}, {"member": "35.3°, Σ3 (110)/(114)[1-10] asymmetric tilt boundary", "note": "The grains are distorted even in their middles (an atom's neighbours lie up to 0.15 Å from their places), so the two boundaries interact. ", "r²SCAN": 0.07}, {"member": "43.3°, Σ3 (55-1)/(117)[1-10] asymmetric tilt boundary", "note": "The grains are distorted even in their middles (an atom's neighbours lie up to 0.17 Å from their places), so the two boundaries interact. ", "r²SCAN": 0.1}, {"member": "54.7°, Σ3 (22-1)/(001)[1-10] asymmetric tilt boundary", "r²SCAN": 0.13}, {"member": "70.5°, Σ3 (11-1)/(-1-15)[1-10] asymmetric tilt boundary", "note": "The grains are distorted even in their middles (an atom's neighbours lie up to 0.13 Å from their places), so the two boundaries interact. ", "r²SCAN": 0.18}, {"member": "80.0°, Σ3 (55-7)/(-1-13)[1-10] asymmetric tilt boundary", "note": "Few or none of the search's random starts led straight to this form, so a lower one may well exist. The grains are distorted even in their middles (an atom's neighbours lie up to 0.13 Å from their places), so the two boundaries interact. ", "r²SCAN": 0.28}, {"member": "90.0°, Σ3 (112)[1-10] symmetric tilt boundary", "r²SCAN": 0.42}]}]}